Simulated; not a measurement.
{"formula": "Ba2GdGaS5", "space_group": "P-1", "property": "Bader charges", "method": {"name": "r²SCAN+rVV10, with Bader's analysis of the density", "program": "our DFT code", "known_error": "In our tests on over 100 crystals, our DFT code's and VASP's mean charges of an element differed by 0.01 e in the median, and by about 0.3 e at most, in perchlorates, where our DFT code's match a calculation with all the electrons."}, "notes": ["Sites are numbered by element in the order of the structure's list, and are given only where an element's atoms differ by 0.05 e or more.", "A Bader charge is not an oxidation state: in a salt it's usually smaller, and in an alloy it also counts how the atoms share the space.", "Our own script averages the atoms' charges, and gives any maximum of the density on a bond between two like atoms of a non-metal or metalloid to those atoms.", "The remaining notes are on the crystal's structure and ground state.", "The gap in r²SCAN+rVV10 is typically 20 to 30% too narrow, by our tests.", "r²SCAN+rVV10 can choose the wrong magnetic order, or give one to a crystal that really has none."], "structure": {"cell": {"a": 7.049, "b": 8.428, "c": 9.091, "alpha": 103.73, "beta": 103.11, "gamma": 107.6}, "sites": [["Ba", "2i", 0.1311, 0.4757, 0.2898], ["Ba", "2i", 0.1671, 0.9921, 0.2976], ["Gd", "2i", 0.4961, 0.23, 0.9972], ["Ga", "2i", 0.304, 0.3707, 0.6871], ["S", "2i", -0.0059, 0.242, 0.4945], ["S", "2i", 0.2068, 0.911, 0.9468], ["S", "2i", 0.2122, 0.4066, 0.9217], ["S", "2i", 0.4809, 0.6459, 0.6876], ["S", "2i", 0.4879, 0.1903, 0.6843]], "relaxed_in": "r²SCAN+rVV10", "starting_structure": "a guess, made by putting other elements into another crystal's structure, and relaxing or resizing it with learned potentials"}, "values": {"mean_charges_e": {"Ba": 1.51, "Gd": 1.92, "Ga": 1.24, "S": -1.24}, "charges_of_unlike_sites_e": {"S1": -1.17, "S2": -1.33, "S3": -1.26, "S4": -1.2, "S5": -1.21}, "mean_basin_volumes_Å3": {"Ba": 26.2, "Gd": 16.9, "Ga": 11.8, "S": 31.1}}, "ground_state": {"method": "r²SCAN+rVV10", "program": "our DFT code", "energy_above_hull_meV_per_atom": 0, "magnetic_order": "antiferromagnetic"}, "run_times": {"this_property": ["Our DFT code, r²SCAN+rVV10 single point with Bader charges (18 atoms, 96 k-points, spin-polarised): 2.1 min on 16 vCPUs (Intel Xeon)."]}}